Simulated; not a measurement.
{"formula": "SrY2PdO6", "space_group": "P2_1/c", "property": "effective masses", "method": {"name": "r²SCAN without spin–orbit coupling or phonons, as the bare bands' conductivity masses, averaged over each edge's carriers at 300 K", "program": "The DFT code and BoltzTraP2 26.3.1"}, "notes": ["A carrier's mass is the harmonic mean over directions.", "The distance to the next band is the least at one k-point, among the states within 0.1 eV of the edge.", "Coordinates of k are in the reciprocal axes of the conventional cell.", "The remaining notes are on the crystal's structure and ground state.", "In our tests on compounds of Rh, Ir, Pd, Pt or Au with oxygen or a halogen, the gap in r²SCAN was typically 30 to 50% narrower than HSE06's, which may itself be too wide."], "caution": "Some of these results are doubtful; see the notes after them.", "structure": {"cell": {"a": 5.519, "b": 6.004, "c": 9.983, "beta": 124.26}, "sites": [["Y", "4e", 0.2281, 0.0376, 0.7185], ["Sr", "2a", 0, 0, 0], ["Pd", "2d", 0.5, 0, 0.5], ["O", "4e", 0.1488, 0.1225, 0.2888], ["O", "4e", 0.2108, 0.657, 0.0236], ["O", "4e", 0.4576, 0.2397, 0.1198]], "relaxed_in": "r²SCAN", "starting_structure": "a guess, made by putting other elements into a known structure and scaling its cell"}, "values": {"electron_mass_mₑ": 2.7, "electron_masses_by_direction_mₑ": {"along b": 1.7, "at 14° from the normal to the bc plane": 3.2, "at 14° from c": 4.8}, "electron_density_of_states_mass_mₑ": 5.6, "effective_density_of_conduction_states_at_300_K_per_cm3": 3.3e+20, "conduction_bottom_at": "Γ", "distance_to_the_next_conduction_band_eV": 0.0, "hole_mass_mₑ": 3.2, "hole_masses_by_direction_mₑ": {"along a": 1.7, "along b": 3.8, "normal to the ab plane": 11}, "hole_density_of_states_mass_mₑ": 3.3, "effective_density_of_valence_states_at_300_K_per_cm3": 1.5e+20, "valence_top_at": "zone-boundary point k = (0.5, 0, −1)", "distance_to_the_next_valence_band_eV": 0.0}, "ground_state": {"method": "r²SCAN", "program": "dft", "energy_above_hull_meV_per_atom": 120, "magnetic_order": "none"}, "notes_on_the_results": {"notes": ["HSE06 puts the conduction bottom at zone-boundary point k = (0.5, 0.5, −1), so the electrons' masses may differ from these.", "The remaining notes are on the crystal's structure and ground state.", "The crystal's relaxation moved far from the starting structure."], "on_the_method": {"known_error": "We have no test on bands as narrow as its holes', whose masses depend strongly on the functional, and whose real carriers often hop as small polarons."}}, "run_times": {"this_property": ["r²SCAN single point with band energies, 6 runs (20 atoms, 36 k-points): from 12 s (bands at 33 k-points) to 21 s (bands at 320 k-points) on 16 vCPUs (AMD EPYC), summing to 1.8 min.", "BoltzTraP2, band interpolation and Boltzmann transport (20 atoms, 9 bands, 606 irreducible k-points): 28 s on 4 vCPUs (AMD EPYC).", "Together these used 31 vCPU-minutes."]}}